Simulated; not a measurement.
{"formula": "Zr5Rh2Al4", "space_group": "Pbam", "property": "orbital make-up of the electronic states", "method": {"name": "r²SCAN, with Löwdin's projections of the states", "program": "our DFT code", "known_error": "In our tests on 61 crystals, our DFT code and VASP agreed within 0.05 eV on a centre and 1 point on a share nine times in ten, but another choice of orbitals often changes a share by 10 to 60% of itself, and typically moves a centre by 0.1 eV, or by 0.3 for an early metal's d and 0.7 for a metal's p."}, "notes": ["Our DFT code projects the states on free atoms' orbitals, made orthogonal by Löwdin's method, and our own script averages over energy, so counts and shares are approximate.", "A shell's centre is the mean energy of the middle 80% of its filled states, over all its element's atoms, and its marks are the means around their 10% and 90% points. Its count includes its share of the bonds, so a formally empty shell has one too.", "Energies are from the Fermi level, and states are counted down to −12 eV, or −17 for Zr 4d and Al 3p. A shell may have gaps between its marks, so its centre is a mean and needn't be a level. Weight in a distant band can pull a mark far out, and the centre too.", "Densities of states are of both spins, and are converged to about 5%, except beside narrow peaks and in dips. Those at the Fermi level are averaged over about 0.1 eV, so beside a steep edge they take in its tail.", "The rest of the states lies in shells that aren't named, such as most elements' outer s, or in no orbital, as between the atoms. Most metals' empty p shells aren't projected on, so their neighbours' counts and shares take in part of that weight."], "structure": {"cell": {"a": 7.365, "b": 16.82, "c": 3.336}, "sites": [["Zr", "2a", 0, 0, 0], ["Zr", "4g", 0.1304, 0.4237, 0], ["Zr", "4g", 0.2443, 0.2194, 0], ["Rh", "4h", 0.035, 0.3076, 0.5], ["Al", "4h", 0.0723, 0.8501, 0.5], ["Al", "4h", 0.2092, 0.5703, 0.5]], "relaxed_in": "r²SCAN", "starting_structure": "a guess, made by putting other elements into another crystal's structure, and relaxing or resizing it with learned potentials"}, "values": {"filled_shells": {"Zr 4d": {"electrons_per_atom": 3.1, "centre_eV": -2.32, "lower_mark_eV": -5.0, "upper_mark_eV": -0.5}, "Rh 4d": {"electrons_per_atom": 8.3, "centre_eV": -3.39, "lower_mark_eV": -4.5, "upper_mark_eV": -1.7}, "Al 3p": {"electrons_per_atom": 2.3, "centre_eV": -2.72, "lower_mark_eV": -5.5, "upper_mark_eV": -0.8}}, "states_at_the_fermi_level_per_eV_per_atom": 0.39, "mean_states_per_eV_per_atom_in_ranges_from_the_fermi_level": {"−1.5 to 0 eV": 0.62, "−0.3 to 0 eV": 0.41, "0 to 0.3 eV": 0.52, "0 to 1.5 eV": 0.73}, "shares_at_the_fermi_level_percent": {"Zr 4d": 62, "Al 3p": 15, "Rh 4d": 12, "the rest": 11}, "states_at_the_fermi_level_per_eV_per_atom_of_its_element": {"Zr 4d": 0.53, "Rh 4d": 0.26, "Al 3p": 0.16}}, "ground_state": {"method": "r²SCAN", "program": "our DFT code", "energy_above_hull_meV_per_atom": 40, "magnetic_order": "none"}, "notes_on_the_results": {"notes": ["Within 1.5 eV of the Fermi level the density of states, per eV and atom and averaged over about 0.1 eV, is highest (1.17) at the upper end of that range. Within 1.5 eV of the Fermi level it is lowest (0.36) at −0.10 eV."]}, "run_times": {"this_property": ["Our DFT code, r²SCAN single point with density of states (22 atoms, 165 k-points, 720-point k-mesh for the density of states): 71 s on 16 vCPUs (AMD EPYC)."]}}